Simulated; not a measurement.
{"formula": "EuZr4(PO4)6", "space_group": "R-3", "property": "magnetic ground state among collinear orders", "method": {"name": "r²SCAN", "program": "dft", "known_error": "On compounds whose moments are Eu's in our tests, it told rightly whether a magnet has a net moment or is an antiferromagnet in 40 of 65, gave a net moment to 25 of the 51 antiferromagnets, and gave moments to all 6 that have no magnetic order. Its competing phases and elements may have used any of our builds. Put on one zero, their energies agreed within 0.13 meV per atom in nine of ten, but about one magnetic run in fifty ended in another state."}, "notes": ["The moments are spins alone, and a site's is that within a sphere whose radius is about 0.4 of its atom's shortest bond.", "r²SCAN can make the volume of a compound of divalent Eu 5% too small.", "r²SCAN puts europium's filled 4f states too high, so the real gap may be much wider than r²SCAN's."], "caution": "Some of these results are doubtful; see the notes after them.", "values": {"magnetic_order": "ferromagnetic", "kind_of_order_is_decided_in_this_method": false, "net_moment_μB_per_formula_unit": 7.0, "magnetisation_T": 0.16, "site_moments_μB": {"Eu": 6.81}}, "structure": {"cell": {"a": 8.743, "c": 23.416}, "sites": [["Eu", "3a", 0, 0, 0], ["Zr", "6c", 0, 0, 0.1493], ["Zr", "6c", 0, 0, 0.3561], ["P", "18f", 0.0082, 0.2904, 0.7476], ["O", "18f", 0.0029, 0.8083, 0.1971], ["O", "18f", -0.0027, 0.8175, 0.9122], ["O", "18f", 0.0573, 0.2203, 0.4031], ["O", "18f", 0.065, 0.2186, 0.6973]], "relaxed_in": "r²SCAN", "starting_structure": "a guess, made by putting other elements into another crystal's structure, and relaxing or resizing it with learned potentials"}, "ground_state": {"method": "r²SCAN", "program": "dft", "energy_above_hull_meV_per_atom": 0}, "notes_on_the_results": {"notes": ["The magnetic order is undecided, since the lowest states are too close to rank with confidence. One of them has opposed spins and no net moment, and the values are for another. The spins lie 8.7 Å or more apart and hardly couple, so they would be paramagnetic at all but the lowest temperatures.", "This is the lowest state found from four collinear starts. With the full k-points, and relaxed only where that promised a gain, the best other state, in which the share of Eu–Eu pairs that are opposed is 2/3 at 8.74 Å and 1/3 at 9.30 Å, lies within 0.1 meV per Eu of it."]}}